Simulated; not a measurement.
{"formula": "Cu11Ga9", "space_group": "C2/m", "property": "orbital make-up of the electronic states", "method": {"name": "r²SCAN, with Löwdin's projections of the states", "program": "our DFT code", "known_error": "In our tests on 61 crystals, our DFT code and VASP agreed within 0.05 eV on a centre and 1 point on a share nine times in ten, but another choice of orbitals often changes a share by 10 to 60% of itself, and typically moves a centre by 0.1 eV, or by 0.3 for an early metal's d and 0.7 for a metal's p."}, "notes": ["Our DFT code projects the states on free atoms' orbitals, made orthogonal by Löwdin's method, and our own script averages over energy, so counts and shares are approximate.", "A shell's centre is the mean energy of the middle 80% of its filled states, over all its element's atoms, and its marks are the means around their 10% and 90% points. Its count includes its share of the bonds, so a formally empty shell has one too.", "Energies are from the Fermi level, and states are counted down to −12 eV, or −17 for Ga 4s and Ga 4p. A shell may have gaps between its marks, so its centre is a mean and needn't be a level. Weight in a distant band can pull a mark far out, and the centre too.", "Densities of states are of both spins, and are converged to about 5%, except beside narrow peaks and in dips. Those at the Fermi level are averaged over about 0.1 eV, so beside a steep edge they take in its tail.", "The rest of the states lies in shells that aren't named, such as most elements' outer s, or in no orbital, as between the atoms. Most metals' empty p shells aren't projected on, so their neighbours' counts and shares take in part of that weight."], "values": {"filled_shells": {"Cu 3d": {"electrons_per_atom": 9.7, "centre_eV": -3.76, "lower_mark_eV": -5.0, "upper_mark_eV": -2.5}, "Ga 4s": {"electrons_per_atom": 1.2, "centre_eV": -6.81, "lower_mark_eV": -10.1, "upper_mark_eV": -1.7}, "Ga 4p": {"electrons_per_atom": 2.4, "centre_eV": -4.02, "lower_mark_eV": -8.6, "upper_mark_eV": -0.8}}, "states_at_the_fermi_level_per_eV_per_atom": 0.23, "mean_states_per_eV_per_atom_in_ranges_from_the_fermi_level": {"−1.5 to 0 eV": 0.3, "−0.3 to 0 eV": 0.23, "0 to 0.3 eV": 0.22, "0 to 1.5 eV": 0.24}, "shares_at_the_fermi_level_percent": {"Ga 4p": 53, "Cu 3d": 20, "Ga 4s": 15, "the rest": 12}, "states_at_the_fermi_level_per_eV_per_atom_of_its_element": {"Cu 3d": 0.083, "Ga 4s": 0.076, "Ga 4p": 0.28}}, "structure": {"cell": {"a": 11.936, "b": 4.055, "c": 12.041, "beta": 110.17}, "sites": [["Cu", "2a", 0, 0, 0], ["Cu", "4i", 0.027, 0, 0.6362], ["Cu", "4i", 0.1146, 0, 0.869], ["Cu", "4i", 0.2511, 0, 0.7495], ["Cu", "4i", 0.3896, 0, 0.6342], ["Cu", "4i", 0.476, 0, 0.8663], ["Ga", "2d", 0, 0.5, 0.5], ["Ga", "4i", 0.1221, 0, 0.2378], ["Ga", "4i", 0.177, 0, 0.5178], ["Ga", "4i", 0.3286, 0, 0.9806], ["Ga", "4i", 0.3679, 0, 0.248]], "relaxed_in": "r²SCAN", "starting_structure": "a guess, made by putting other elements into another crystal's structure, and relaxing or resizing it with learned potentials"}, "ground_state": {"method": "r²SCAN", "program": "our DFT code", "energy_above_hull_meV_per_atom": 5, "magnetic_order": "none"}, "notes_on_the_results": {"notes": ["Within 1.5 eV of the Fermi level the density of states, per eV and atom and averaged over about 0.1 eV, is highest (0.40) at the lower end of that range. Within 1.5 eV of the Fermi level it is lowest (0.22) at +0.50 eV."]}, "run_times": {"this_property": ["Our DFT code, r²SCAN single point with density of states (20 atoms, 10×10×10 k-mesh, 18×18×18 k-mesh for the density of states): 12 min on 16 vCPUs (Intel Xeon)."]}}